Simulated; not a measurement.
{"material": "Pnma YF₃(010) on I4/mmm Ca₄P₂O(001)", "family": "junctions of semiconductors and insulators", "design": {"substrate": "Ca4P2O", "film": "YF3", "fit": 1}, "method": "One abrupt interface between two stoichiometric slabs in vacuum, at 0 K, with the film strained to the substrate. Indices are on the axes of each space group's standard setting. Each crystal was relaxed beforehand in r²SCAN+rVV10 in VASP. The learned potential PET-MAD ranked its faces and endings, and with D3 chose the arrangement, and but for magnetic metals and some other magnets set the film's thinning and inner displacements and each slab's far face, which DFT holds as they are. r²SCAN+rVV10 in our DFT code (PAW, 480 eV, dipole correction) relaxed up to 6 Å on each side of the interface, and the same atoms of each slab alone, for up to three pairs of endings. The values are those of the pair with the highest work of separation less the cost of its two cuts, which is the potential's less what the bare slabs gain in DFT. Band edges are those of the unstrained bulk crystals in HSE06, plus any spin–orbit shift from r²SCAN in VASP, lined up by the atoms' potentials in each slab's middle, and followed to the interface along any field there.", "check_against_measurements": {"summary": "The valence offsets were compared with published measurements on 103 pairs, whatever face was measured, and the conduction offsets on 40, many of them derived from measured gaps. They were 0.91 and 0.93 eV off (root mean square). Half of the valence offsets were within 0.38 eV, but 19 missed by over 1 eV, and the worst by 3.9 eV. Sorted afterwards, those with a face that is said to be made neutral by a partly filled plane, or with a warning of a field, did no better than predicting no change, and those with a gap of over 6 eV were about 1.2 eV off. The work and the dipole are unchecked. About a fifth of the library was added after this comparison: most of its magnets, ordered alloys and semimetals, every crystal of over 24 atoms, and those with Pr, Nd or a noble gas.", "properties": {"valence offset": {"bar": "missed, with a mean error in a change of 0.92 eV, against a bar of 0.35 and 1.76 for predicting no change", "least_change_taken_as_resolved": "0.95 eV"}, "conduction offset": {"bar": "missed, with a mean error in a change of 0.70 eV, against a bar of 0.35 and 1.42 for predicting no change", "least_change_taken_as_resolved": "0.95 eV"}}}, "known_limit": "Our DFT code often warns that a k-mesh, which is shifted off Γ, lacks the crystal's symmetry. For 107 bulk crystals with that warning, the HSE06 gaps were within 0.1 eV of VASP's. Its effect on the slabs is untested.", "warnings": ["Nothing tests how far the two crystals would react in time, or whether this interface could be grown. Other faces, endings or oxygen contents can give very different values."], "substrate": {"formula": "Ca4P2O", "space_group": "I4/mmm", "lattice_lengths_A": [4.483, 4.483, 15.008], "face": "(001)", "cells_in_the_ending": 1, "outer_planes_before_relaxing": "Ca, P at 0.6 Å, Ca₂O at 2.6 Å", "on_the_relaxed_bare_face": "each element's outermost atom lies at a depth of 0.0 Å for Ca, 0.4 Å for P and 2.4 Å for O", "hse06_gap_eV": 2.04, "r2scan_rvv10_gap_without_spin_orbit_coupling_eV": 1.58, "spin_orbit_coupling_included": false, "bare_ionisation_energy_eV": 3.98, "bare_electron_affinity_eV": 1.94}, "film": {"formula": "YF3", "space_group": "Pnma", "lattice_lengths_A": [6.37, 6.835, 4.34], "face": "(010)", "cells_in_the_ending": 1, "outer_planes_before_relaxing": "F₂, Y₂F₂ at 1.3 Å, F₂ at 2.6 Å", "on_the_relaxed_bare_face": "each element's outermost atom lies at a depth of 0.0 Å for F and 1.3 Å for Y", "note": "The lattice lengths are the unstrained crystal's, and the bare levels the strained film's.", "hse06_gap_eV": 10.31, "r2scan_rvv10_gap_without_spin_orbit_coupling_eV": 8.72, "spin_orbit_coupling_included": true, "bare_ionisation_energy_eV": 10.86, "bare_electron_affinity_eV": 0.55}, "fit": "3 cells of YF₃(010) on 4 of Ca₄P₂O(001), with [100] along [1-10], in 80.4 Å² and 228 atoms; the film is strained by −0.5% and −2.6% in the plane and +1.1% along its normal", "values": {"valence_offset_eV": -6.5, "conduction_offset_eV": 1.78, "work_of_separation_J_per_m2": 0.47, "shortest_distance_across_A": 2.32, "interface_dipole_eV": 0.39, "alignment": "straddling (type I), with the lower conduction edge in Ca₄P₂O and the higher valence edge in Ca₄P₂O"}, "standard_errors": {}, "definitions": {"valence_offset_eV": "The film's valence edge less the substrate's.", "conduction_offset_eV": "The film's conduction edge less the substrate's.", "work_of_separation_J_per_m2": "The energy to part the interface into two relaxed slabs, with the film still strained.", "shortest_distance_across_A": "The shortest distance between an atom of the substrate and one of the film.", "interface_dipole_eV": "How far joining raises the film's levels against the substrate's, from where a common vacuum level puts them."}, "search": ["the learned potential PET-MAD, with D3's dispersion, relaxed 32 placings, and has a work of separation of 0.71 J/m² for this one", "Ca₄P₂O ends, before relaxing and in one cell of its face, in Ca, P at 0.6 Å, Ca₂O at 2.6 Å", "YF₃ ends, before relaxing and in one cell of its face, in F₂, Y₂F₂ at 1.3 Å, F₂ at 2.6 Å"], "other_endings": [], "bonding": "shortest distance across 2.32 Å (F–Ca, the film's atom first); contacts within 1.17 times their covalent radii and 0.7 Å of both atoms' shortest: F–Ca 7.5 per nm² at 2.32–2.46 Å, Y–P 1.2 per nm² at 3.46 Å", "structure": {"cell_A": [[4.483, 4.483, 0.0], [-8.966, 8.966, 0.0], [0.0, 0.0, 56.0]], "symbols": "Ca P Ca Ca O P Ca Ca P Ca Ca O P Ca Ca P Ca Ca O P Ca Ca P Ca Ca O P Ca Ca P Ca Ca O P Ca Ca P Ca Ca O P Ca Ca P Ca Ca O P Ca Ca P Ca Ca O P Ca Ca P Ca Ca O P Ca Ca P Ca Ca O P Ca Ca P Ca Ca O P Ca Ca P Ca Ca O P Ca F F Y Y F F F F F F Y Y F F F F F F Y Y F F F F F F Y Y F F F F F F Y Y F F F F F F Y Y F F F F F F Y Y F F F F F F Y Y F F F F F F Y Y F F F F F F Y Y F F F F F F Y Y F F F F F F Y Y F F F F F F Y Y F F F F F F Y Y F F F F F F Y Y F F F F F F Y Y F F F F F F Y Y F F F F F F Y Y F F F F", "substrate_atoms": 84, "positions_from_the_learned_potential_A": [[-4.48, 4.49, 7.02], [-2.25, 6.72, 7.47], [-2.24, 4.48, 9.53], [-4.49, 6.72, 9.53], [-0.0, 8.96, 9.49], [-2.24, 6.72, 11.59], [-0.0, 8.97, 12.15], [-2.24, 6.72, 14.45], [-4.48, 4.48, 15.01], [-4.48, 6.72, 17.05], [-2.24, 4.48, 17.05], [-2.24, 6.72, 17.05], [-4.48, 4.48, 19.09], [-2.24, 6.72, 19.65], [-4.48, 4.48, 21.96], [-2.24, 6.72, 22.52], [-2.25, 4.46, 24.54], [-4.47, 6.73, 24.52], [-4.49, 4.5, 24.49], [-2.25, 6.78, 26.62], [-4.57, 4.6, 27.11], [-4.48, 8.97, 7.02], [-2.25, 11.21, 7.47], [-2.24, 8.96, 9.53], [-4.49, 11.21, 9.53], [-4.48, 8.96, 9.49], [-2.24, 11.21, 11.59], [-4.48, 8.97, 12.15], [-6.72, 6.72, 14.45], [-4.48, 8.97, 15.01], [-4.48, 11.21, 17.05], [-2.24, 8.97, 17.05], [-2.24, 11.21, 17.05], [-4.48, 8.97, 19.09], [-2.24, 11.21, 19.65], [-4.48, 8.97, 21.96], [-2.24, 11.21, 22.52], [-2.23, 8.98, 24.51], [-4.51, 11.19, 24.54], [-4.46, 8.95, 24.49], [-6.66, 6.7, 26.61], [-4.33, 8.87, 27.12], [0.0, 0.01, 7.02], [2.24, 2.24, 7.47], [-6.73, 8.96, 9.53], [-0.0, 2.24, 9.53], [-4.48, 13.45, 9.49], [2.24, 2.24, 11.59], [-4.48, 13.45, 12.15], [-6.72, 11.21, 14.45], [0.0, 0.0, 15.01], [0.0, 2.24, 17.05], [-6.72, 8.97, 17.05], [2.24, 2.24, 17.05], [0.0, 0.0, 19.09], [2.24, 2.24, 19.65], [-8.97, 8.97, 21.96], [2.24, 2.24, 22.52], [-6.71, 8.95, 24.56], [0.03, 2.23, 24.71], [-4.48, 13.43, 24.66], [-6.6, 11.06, 26.6], [-4.29, 13.19, 27.18], [0.0, 4.49, 7.02], [2.24, 6.72, 7.47], [2.24, 4.48, 9.53], [-0.0, 6.72, 9.53], [-0.0, 4.48, 9.49], [2.24, 6.72, 11.59], [-0.0, 4.48, 12.15], [-2.24, 2.24, 14.45], [0.0, 4.48, 15.01], [0.0, 6.72, 17.05], [2.24, 4.48, 17.05], [2.24, 6.72, 17.05], [0.0, 4.48, 19.09], [2.24, 6.72, 19.65], [0.0, 4.48, 21.96], [2.24, 6.72, 22.52], [2.24, 4.51, 24.72], [-0.01, 6.74, 24.57], [-0.01, 4.48, 24.66], [2.08, 6.87, 26.63], [-0.25, 4.62, 27.18], [-3.52, 3.87, 48.98], [-2.02, 6.85, 48.98], [-3.45, 5.7, 47.7], [-0.19, 6.92, 47.7], [1.92, 6.14, 47.73], [-1.24, 4.82, 47.73], [-2.01, 6.9, 46.38], [-3.47, 3.88, 46.38], [-1.2, 3.13, 45.52], [0.23, 6.18, 45.52], [0.28, 4.31, 44.23], [-3.08, 3.18, 44.23], [-0.71, 8.43, 44.22], [-1.94, 5.18, 44.22], [0.21, 6.18, 42.94], [-1.2, 3.11, 42.94], [-3.44, 3.86, 42.05], [-2.04, 6.93, 42.05], [-3.52, 5.74, 40.77], [-0.15, 6.86, 40.77], [1.97, 6.09, 40.77], [-1.3, 4.87, 40.77], [-2.04, 6.93, 39.49], [-3.44, 3.86, 39.49], [-1.2, 3.11, 38.59], [0.21, 6.18, 38.59], [0.29, 4.3, 37.31], [-3.08, 3.18, 37.31], [-0.72, 8.43, 37.31], [-1.94, 5.17, 37.31], [0.21, 6.18, 36.03], [-1.2, 3.11, 36.03], [-3.44, 3.86, 35.14], [-2.04, 6.93, 35.14], [-3.53, 5.74, 33.84], [-0.17, 6.88, 33.87], [1.94, 6.1, 33.84], [-1.31, 4.87, 33.83], [-2.06, 6.87, 32.49], [-3.5, 3.93, 32.45], [-1.23, 3.06, 31.72], [0.22, 6.26, 31.66], [0.29, 4.31, 30.65], [-2.99, 3.07, 30.24], [-0.64, 8.26, 29.95], [-2.0, 5.12, 30.33], [0.26, 5.86, 29.1], [-0.87, 3.27, 29.14], [-6.51, 6.86, 48.98], [-5.01, 9.84, 48.98], [-6.44, 8.69, 47.7], [-3.18, 9.91, 47.7], [-1.07, 9.13, 47.73], [-4.23, 7.81, 47.73], [-5.0, 9.89, 46.38], [-6.46, 6.87, 46.38], [-4.19, 6.11, 45.52], [-2.76, 9.17, 45.52], [-2.71, 7.29, 44.23], [-6.07, 6.17, 44.23], [-3.7, 11.42, 44.22], [-4.93, 8.16, 44.22], [-2.78, 9.17, 42.94], [-4.19, 6.1, 42.94], [-6.43, 6.84, 42.05], [-5.02, 9.92, 42.05], [-6.51, 8.73, 40.77], [-3.14, 9.85, 40.77], [-1.02, 9.08, 40.77], [-4.28, 7.86, 40.77], [-5.03, 9.92, 39.49], [-6.43, 6.84, 39.49], [-4.19, 6.1, 38.59], [-2.78, 9.17, 38.59], [-2.7, 7.29, 37.31], [-6.07, 6.17, 37.31], [-3.71, 11.42, 37.31], [-4.93, 8.16, 37.31], [-2.78, 9.17, 36.03], [-4.19, 6.1, 36.03], [-6.43, 6.84, 35.14], [-5.02, 9.92, 35.14], [-6.48, 8.71, 33.88], [-3.14, 9.83, 33.85], [-1.03, 9.07, 33.82], [-4.29, 7.85, 33.82], [-4.96, 9.87, 32.45], [-6.48, 6.81, 32.51], [-4.27, 6.25, 31.52], [-2.65, 9.08, 31.53], [-2.71, 7.23, 30.22], [-6.14, 6.17, 30.25], [-3.75, 11.38, 30.38], [-5.1, 8.26, 29.92], [-2.91, 9.15, 29.03], [-4.26, 5.97, 29.02], [-0.53, 0.88, 48.98], [0.97, 3.86, 48.98], [-0.46, 2.71, 47.7], [2.8, 3.93, 47.7], [-4.06, 12.12, 47.73], [1.75, 1.83, 47.73], [0.98, 3.91, 46.38], [-0.49, 0.89, 46.38], [-7.18, 9.1, 45.52], [-5.75, 12.16, 45.52], [-5.7, 10.28, 44.23], [-0.09, 0.19, 44.23], [2.27, 5.44, 44.22], [1.05, 2.19, 44.22], [-5.77, 12.16, 42.94], [-7.17, 9.09, 42.94], [-0.46, 0.87, 42.05], [0.95, 3.94, 42.05], [-0.53, 2.75, 40.77], [2.84, 3.87, 40.77], [-4.01, 12.07, 40.77], [1.69, 1.88, 40.77], [0.95, 3.94, 39.49], [-0.45, 0.87, 39.49], [-7.18, 9.09, 38.59], [-5.77, 12.16, 38.59], [-5.69, 10.28, 37.31], [-0.09, 0.19, 37.31], [2.27, 5.45, 37.31], [1.05, 2.18, 37.31], [-5.77, 12.16, 36.03], [-7.17, 9.09, 36.03], [-0.46, 0.87, 35.14], [0.95, 3.94, 35.14], [-0.57, 2.75, 33.95], [2.83, 3.83, 33.95], [-4.01, 12.05, 33.82], [1.71, 1.85, 33.84], [0.93, 3.96, 32.69], [-0.43, 0.85, 32.69], [-7.1, 9.08, 31.67], [3.14, 3.19, 31.73], [-5.8, 10.38, 30.3], [-0.08, 0.2, 30.65], [2.33, 5.47, 30.45], [1.09, 2.24, 30.5], [3.39, 3.5, 29.14], [-7.5, 9.18, 29.1]], "relaxed_positions_A": [[-4.48, 4.49, 7.02], [-2.25, 6.72, 7.47], [-2.24, 4.48, 9.53], [-4.49, 6.72, 9.53], [-0.0, 8.96, 9.49], [-2.24, 6.72, 11.59], [0.0, 8.97, 12.15], [-2.24, 6.72, 14.45], [-4.48, 4.48, 15.01], [-4.48, 6.72, 17.05], [-2.24, 4.48, 17.05], [-2.24, 6.72, 17.05], [-4.48, 4.48, 19.09], [-2.24, 6.72, 19.65], [-4.48, 4.48, 21.96], [-2.24, 6.72, 22.52], [-2.25, 4.46, 24.52], [-4.46, 6.73, 24.49], [-4.49, 4.51, 24.49], [-2.26, 6.79, 26.62], [-4.56, 4.62, 27.03], [-4.48, 8.97, 7.02], [-2.25, 11.21, 7.47], [-2.24, 8.96, 9.53], [-4.49, 11.21, 9.53], [-4.48, 8.96, 9.49], [-2.24, 11.21, 11.59], [-4.48, 8.97, 12.15], [-6.72, 6.72, 14.45], [-4.48, 8.97, 15.01], [-4.48, 11.21, 17.05], [-2.24, 8.97, 17.05], [-2.24, 11.21, 17.05], [-4.48, 8.97, 19.09], [-2.24, 11.21, 19.65], [-4.48, 8.97, 21.96], [-2.24, 11.21, 22.52], [-2.23, 8.99, 24.49], [-4.51, 11.19, 24.52], [-4.46, 8.96, 24.5], [-6.65, 6.7, 26.6], [-4.33, 8.89, 27.03], [0.0, 0.01, 7.02], [2.24, 2.24, 7.47], [-6.73, 8.96, 9.53], [-0.0, 2.24, 9.53], [-4.48, 13.45, 9.49], [2.24, 2.24, 11.59], [-4.48, 13.45, 12.15], [-6.72, 11.21, 14.45], [0.0, 0.0, 15.01], [0.0, 2.24, 17.05], [-6.72, 8.97, 17.05], [2.24, 2.24, 17.05], [0.0, 0.0, 19.09], [2.24, 2.24, 19.65], [-8.97, 8.97, 21.96], [2.24, 2.24, 22.52], [-6.71, 8.95, 24.56], [0.03, 2.23, 24.72], [-4.48, 13.44, 24.68], [-6.58, 11.04, 26.63], [-4.27, 13.15, 27.15], [0.0, 4.49, 7.02], [2.24, 6.72, 7.47], [2.24, 4.48, 9.53], [-0.0, 6.72, 9.53], [-0.0, 4.48, 9.49], [2.24, 6.72, 11.59], [0.0, 4.48, 12.15], [-2.24, 2.24, 14.45], [0.0, 4.48, 15.01], [0.0, 6.72, 17.05], [2.24, 4.48, 17.05], [2.24, 6.72, 17.05], [0.0, 4.48, 19.09], [2.24, 6.72, 19.65], [0.0, 4.48, 21.96], [2.24, 6.72, 22.52], [2.24, 4.51, 24.73], [-0.02, 6.74, 24.56], [-0.01, 4.48, 24.68], [2.05, 6.9, 26.68], [-0.29, 4.64, 27.14], [-3.53, 3.87, 48.93], [-2.03, 6.85, 48.93], [-3.46, 5.7, 47.65], [-0.2, 6.92, 47.65], [1.91, 6.13, 47.68], [-1.25, 4.82, 47.68], [-2.02, 6.89, 46.33], [-3.49, 3.87, 46.33], [-1.21, 3.12, 45.47], [0.21, 6.18, 45.47], [0.27, 4.3, 44.18], [-3.09, 3.17, 44.18], [-0.73, 8.43, 44.17], [-1.95, 5.17, 44.17], [0.19, 6.18, 42.89], [-1.21, 3.1, 42.89], [-3.46, 3.85, 42.0], [-2.05, 6.93, 42.0], [-3.54, 5.74, 40.72], [-0.16, 6.85, 40.72], [1.95, 6.08, 40.72], [-1.31, 4.86, 40.72], [-2.05, 6.93, 39.44], [-3.46, 3.85, 39.43], [-1.21, 3.1, 38.54], [0.2, 6.18, 38.54], [0.28, 4.29, 37.26], [-3.1, 3.18, 37.26], [-0.73, 8.43, 37.26], [-1.95, 5.17, 37.26], [0.19, 6.18, 35.98], [-1.21, 3.1, 35.98], [-3.46, 3.85, 35.09], [-2.05, 6.93, 35.09], [-3.52, 5.74, 33.75], [-0.18, 6.91, 33.78], [1.93, 6.1, 33.82], [-1.3, 4.87, 33.79], [-2.05, 6.87, 32.45], [-3.51, 3.92, 32.46], [-1.26, 3.05, 31.67], [0.24, 6.27, 31.6], [0.25, 4.31, 30.61], [-2.98, 3.03, 30.04], [-0.66, 8.23, 29.91], [-2.03, 5.1, 30.32], [0.22, 5.83, 29.07], [-0.86, 3.26, 29.1], [-6.52, 6.85, 48.93], [-5.02, 9.83, 48.93], [-6.45, 8.69, 47.65], [-3.19, 9.91, 47.65], [-1.08, 9.12, 47.68], [-4.24, 7.8, 47.68], [-5.01, 9.88, 46.33], [-6.48, 6.86, 46.33], [-4.2, 6.11, 45.47], [-2.77, 9.17, 45.47], [-2.72, 7.29, 44.18], [-6.08, 6.16, 44.18], [-3.72, 11.41, 44.17], [-4.94, 8.16, 44.17], [-2.79, 9.17, 42.89], [-4.2, 6.09, 42.89], [-6.45, 6.84, 42.0], [-5.04, 9.91, 42.0], [-6.52, 8.73, 40.72], [-3.15, 9.84, 40.72], [-1.04, 9.07, 40.72], [-4.3, 7.85, 40.72], [-5.04, 9.92, 39.44], [-6.44, 6.84, 39.43], [-4.2, 6.09, 38.54], [-2.79, 9.17, 38.54], [-2.71, 7.28, 37.26], [-6.08, 6.17, 37.26], [-3.72, 11.42, 37.26], [-4.94, 8.16, 37.26], [-2.79, 9.17, 35.98], [-4.2, 6.09, 35.98], [-6.45, 6.84, 35.09], [-5.04, 9.91, 35.09], [-6.47, 8.71, 33.79], [-3.15, 9.84, 33.75], [-1.05, 9.09, 33.8], [-4.28, 7.85, 33.79], [-4.97, 9.86, 32.44], [-6.49, 6.83, 32.47], [-4.28, 6.25, 31.5], [-2.65, 9.08, 31.5], [-2.74, 7.21, 30.13], [-6.16, 6.15, 30.17], [-3.77, 11.36, 30.38], [-5.14, 8.23, 29.94], [-2.98, 9.15, 29.02], [-4.26, 5.93, 29.0], [-0.54, 0.88, 48.93], [0.96, 3.86, 48.93], [-0.47, 2.71, 47.65], [2.79, 3.93, 47.65], [-4.07, 12.11, 47.68], [1.73, 1.83, 47.68], [0.97, 3.91, 46.33], [-0.5, 0.89, 46.33], [-7.19, 9.1, 45.47], [-5.76, 12.16, 45.47], [-5.71, 10.28, 44.18], [-0.1, 0.19, 44.18], [2.26, 5.44, 44.17], [1.04, 2.18, 44.17], [-5.78, 12.16, 42.89], [-7.19, 9.08, 42.89], [-0.47, 0.86, 42.0], [0.94, 3.94, 42.0], [-0.55, 2.75, 40.72], [2.82, 3.86, 40.72], [-4.02, 12.06, 40.72], [1.68, 1.88, 40.72], [0.94, 3.94, 39.44], [-0.47, 0.86, 39.43], [-7.19, 9.08, 38.54], [-5.78, 12.16, 38.54], [-5.7, 10.27, 37.26], [-0.11, 0.19, 37.26], [2.26, 5.44, 37.26], [1.04, 2.18, 37.26], [-5.78, 12.16, 35.98], [-7.19, 9.08, 35.98], [-0.47, 0.86, 35.09], [0.94, 3.94, 35.09], [-0.58, 2.75, 33.87], [2.82, 3.83, 33.87], [-4.01, 12.07, 33.79], [1.69, 1.85, 33.82], [0.92, 3.96, 32.65], [-0.44, 0.85, 32.65], [-7.11, 9.11, 31.63], [3.13, 3.17, 31.69], [-5.84, 10.38, 30.14], [-0.09, 0.19, 30.61], [2.31, 5.45, 30.4], [1.07, 2.24, 30.45], [3.38, 3.51, 29.11], [-7.52, 9.15, 29.08]], "largest_force_eV_per_A": 0.061}, "run_times": ["structure search with the learned potential PET-MAD and D3 (228 atoms): 686 s on 16 vCPUs (AMD EPYC).", "r²SCAN+rVV10 potentials and edges of a bulk crystal in our DFT code, 2 runs (7 to 16 atoms): 5 s each on 16 vCPUs (AMD EPYC).", "HSE06 band edges of a bulk crystal in our DFT code, 2 runs (7 to 16 atoms): 6 to 9 s each on 16 vCPUs (AMD EPYC, Intel Xeon).", "r²SCAN+rVV10 relaxation of a slab in our DFT code, 3 runs (84 to 228 atoms): 131 to 1,519 s each on 16 vCPUs (AMD EPYC, Intel Xeon).", "r²SCAN+rVV10 single point of a slab in our DFT code, 3 runs (84 to 228 atoms): 50 to 350 s each on 16 vCPUs (AMD EPYC)."]}